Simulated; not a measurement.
{"property": "ideal shear strength", "host": "InN", "host_structure": "wurtzite", "load": "shear on (0 0 0 1) along [2 -1 -1 0]", "series": ["Ideal strengths of wurtzite InN", "The ideal strength of wurtzite crystals in shear on (0 0 0 1) along [2 -1 -1 0]"], "definition": "The crystal's (0 0 0 1) planes, whose normal is z, are sheared evenly towards [2 -1 -1 0], which is x, with its atoms and the other five stresses relaxed. The ideal strength is the first peak of the true stress against the engineering strain, along a path that keeps the cell's periodicity and the symmetry that the load leaves. It is an upper bound for a crystal with no defects, and real ones usually fail far below it.", "method": "r²SCAN, PBEsol and RPBE each relaxed the crystal and followed its own path, in VASP 6.6.1 (a patched build), in a cell of 4 atoms with 2,304 k-points and Gaussian smearing of 0.1 eV. All values are from plane waves to 600 eV and the PAW datasets In_d_GW and N_GW_new. Stresses were corrected for the basis's Pulay stress. An optimiser of ours relaxed whatever the load's symmetry leaves free, until what was left should change the stress by about 1% or 0.02 GPa, though a point, even the peak, can be some 6% high where the crystal is about to give way. The highest point was then nudged, within that symmetry, and relaxed again more tightly. A fall of under 2% or 0.03 GPa isn't counted as a peak. The peak is the highest calculated point, so its strain can be off by half a step, and its stress can be about 2% low. HSE06 is a single point at r²SCAN's peak, on 144 k-points. Its stress is the slope of its energy along that path, with r²SCAN's change to the finer mesh added, so it only estimates its own peak. The runs had no spin, and at the highest stress a start from parallel moments found no lower state. r²SCAN's path was tested near its highest stress, and further back if it was unstable there. The test took the phonons by finite displacements (Phonopy), at the 8 wavevectors of a supercell of 32 atoms with 64 k-points, and long waves in every direction from the elastic constants under that stress. It misses instabilities at other wavevectors, and any that has healed by that strain. Wavevectors are in the conventional cell's reciprocal vectors. Gaps are those on the k-mesh. There is no spin–orbit coupling, zero-point motion or temperature.", "known_errors": "On the cases calculated so far, the main method missed its check against published measurements, most of them taken from abstracts or at second hand: a crystal's lowest limit in shear differed from the stress at an indenter's first pop-in by 38% (1.9 GPa) at the median of 22 crystals, and was the higher in 12, and the order was right in 83% of the pairs whose measurements differ by over 30%. In a sample of cases, a finer k-mesh with less smearing moved most peaks by under 1%, but several metals' by up to 7%. Where a curve pauses, the mesh can also decide whether that pause counts as the first peak, and so change the value severalfold. Single points in a second code, our DFT code, on the same structures gave most peak stresses within 2%, and all over 1 GPa within 6%. Where PBEsol's peak was estimated in the same way as HSE06's, as a test, it missed that functional's own by 1% at the median, but by over 10% in a few cases.", "peak_stress_GPa": {"r2SCAN": 9.05, "PBEsol": 8.57, "RPBE": 8.67, "HSE06": 9.9}, "agreement": "The methods span 1.33 GPa, or 15% of their mean size.", "strain_at_the_peak_percent": {"r2SCAN": 28.0, "PBEsol": 26.6, "RPBE": 28.0}, "how_the_path_ends": {"r2SCAN, PBEsol and RPBE": "The stress passes through a smooth peak."}, "earlier_instability": "In r²SCAN no tested phonon or long wave is clearly unstable at a strain of 24.5%, where the stress is 99% of its highest.", "peak_stress_over_modulus_under_this_load_r2SCAN": 0.178, "unstrained_crystal": {"space_group": "P6_3mc (186)", "conventional_cell_to_which_the_indices_refer": {"r2SCAN": {"a_ang": 3.547, "c_ang": 5.722, "gamma": 120.0}, "PBEsol": {"a_ang": 3.536, "c_ang": 5.711, "gamma": 120.0}, "RPBE": {"a_ang": 3.61, "c_ang": 5.835, "gamma": 120.0}}, "modulus_under_this_load_from_the_elastic_constants_r2SCAN_GPa": 51, "the_same_from_a_parabola_through_the_path's_first_three_points_r2SCAN_GPa": 51, "structure_r2SCAN": {"cell_ang": [[3.547, 0.0, 0.0], [-1.774, 3.072, 0.0], [0.0, 0.0, 5.722]], "atoms_ang": ["In 0.000 2.048 -0.007", "In 1.774 1.024 2.854", "N 0.000 2.048 2.164", "N 1.774 1.024 5.025"]}}, "path_r2SCAN": {"columns": ["strain_percent", "stress_GPa", "energy_meV_per_atom", "volume_change_percent", "strain_along_z_percent", "the_In–N_bond_that_stretches_most_ang", "gap_eV"], "rows": ["0.0 | 0.0 | 0.0 | 0.0 | 0.0 | 2.161 | 0.0", "1.4 | 0.71 | 0.5 | 0.0 | 0.0 | 2.163 | 0.0", "3.5 | 1.77 | 3.0 | 0.0 | 0.1 | 2.165 | 0.0", "7.0 | 3.47 | 12.0 | -0.2 | 0.2 | 2.17 | 0.0", "10.5 | 5.04 | 26.6 | -0.4 | 0.3 | 2.176 | 0.0", "14.0 | 6.43 | 46.5 | -0.7 | 0.5 | 2.183 | 0.0", "17.5 | 7.58 | 71.0 | -1.1 | 0.7 | 2.189 | 0.0", "21.0 | 8.45 | 99.2 | -1.6 | 0.8 | 2.197 | 0.0", "24.5 | 8.97 | 130.2 | -2.3 | 0.9 | 2.205 | 0.0", "28.0 | 9.05 | 162.5 | -3.2 | 0.8 | 2.213 | 0.0", "29.8 | 8.93 | 178.6 | -3.7 | 0.8 | 2.217 | 0.0", "31.5 | 8.6 | 194.3 | -4.2 | 0.7 | 2.221 | 0.0"]}, "tests_of_stability_r2SCAN": {"columns": ["strain_percent", "lowest_phonon", "stiffness_of_the_softest_long_wave_GPa"], "rows": ["24.5 | 1.37 THz at q = (0, 0, 0.5) | 9.1"]}, "path_PBEsol_strain_percent_and_stress_GPa": "0.0 0.0; 1.4 0.67; 3.5 1.67; 7.0 3.29; 10.5 4.8; 14.0 6.11; 17.5 7.2; 21.0 8.02; 24.5 8.5; 26.6 8.57; 28.0 8.56; 29.8 8.38; 31.5 8.02", "path_RPBE_strain_percent_and_stress_GPa": "0.0 0.0; 1.4 0.66; 3.5 1.63; 7.0 3.19; 10.5 4.65; 14.0 5.95; 17.5 7.04; 21.0 7.88; 24.5 8.45; 28.0 8.67; 31.5 8.45", "at_the_highest_stress_r2SCAN": {"space_group": "Cc (9)", "stresses_xx_yy_zz_yz_xz_xy_GPa_tension_positive": [-0.01, -0.02, -0.02, 0.0, 9.05, 0.0], "bonds_in_the_cell_with_their_lengths_unstrained_and_here_ang": ["2 In–N: 2.16 to 2.21", "2 In–N: 2.17 to 2.20", "2 In–N: 2.16 to 2.16", "2 In–N: 2.16 to 2.15"], "structure": {"cell_ang": [[3.353, 0.0, 0.0], [-1.677, 3.12, 0.0], [1.602, 0.0, 5.771]], "atoms_ang": ["In -0.081 2.110 0.056", "In 2.397 1.010 2.941", "N 0.685 2.147 2.120", "N 3.163 0.973 5.005"]}}, "gaps_there_on_HSE06's_mesh_eV": {"HSE06": 0.1, "r2SCAN": 0.2}, "run_times": ["r²SCAN relaxation of the crystal, in VASP (4 atoms): 453 s on 16 vCPUs (AMD EPYC).", "r²SCAN relaxations along the path, in VASP, 3 runs (4 atoms): 1,283 to 1,743 s each on 16 vCPUs (AMD EPYC).", "r²SCAN single point at the peak, and a trial of moments, in VASP (4 atoms): 1,012 s on 16 vCPUs (AMD EPYC).", "HSE06 single point at the peak, in VASP (4 atoms): 2,789 s on 32 vCPUs (AMD EPYC).", "r²SCAN single point at the peak, in VASP (4 atoms): 41 s on 16 vCPUs (AMD EPYC).", "r²SCAN phonons and stiffness of the unstrained crystal, in VASP (32 atoms): 7,114 s on 32 vCPUs (AMD EPYC).", "r²SCAN phonons and stiffness of the strained crystal, in VASP (32 atoms): 20,931 s on 32 vCPUs (AMD EPYC).", "PBEsol relaxation of the crystal, in VASP (4 atoms): 81 s on 16 vCPUs (AMD EPYC).", "PBEsol relaxations along the path, in VASP (4 atoms): 1,330 s on 16 vCPUs (AMD EPYC).", "RPBE relaxation of the crystal, in VASP (4 atoms): 126 s on 16 vCPUs (AMD EPYC).", "RPBE relaxations along the path, in VASP, 2 runs (4 atoms): 515 to 1,203 s each on 16 vCPUs (AMD EPYC, Intel Xeon)."]}